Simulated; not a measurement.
{"property": "ideal biaxial strength", "host": "GeTe", "host_structure": "polar rhombohedral", "load": "biaxial tension in (0 0 0 1)", "series": ["Ideal strengths of polar rhombohedral GeTe", "The ideal strength of polar rhombohedral crystals in biaxial tension in (0 0 0 1)"], "definition": "The crystal is stretched equally along x and y, in (0 0 0 1), as in a strained film. It is free along the normal, and its atoms relax. The stress is the mean of xx and yy. The x axis is along [2 -1 -1 0]. The ideal strength is the first peak of the true stress against the engineering strain, along a path that keeps the cell's periodicity and the symmetry that the load leaves. It is an upper bound for a crystal with no defects, and real ones usually fail far below it.", "method": "r²SCAN, PBEsol and RPBE each relaxed the crystal and followed its own path, in VASP 6.6.1 (a patched build), in a cell of 2 atoms with 5,832 k-points and Gaussian smearing of 0.1 eV. All values are from plane waves to 600 eV and the PAW datasets Ge_d_GW and Te (but Te_GW in HSE06). Stresses were corrected for the basis's Pulay stress. An optimiser of ours relaxed whatever the load's symmetry leaves free, until what was left should change the stress by about 1% or 0.02 GPa, though a point, even the peak, can be some 6% high where the crystal is about to give way. The highest point was then nudged, within that symmetry, and relaxed again more tightly. A fall of under 2% or 0.03 GPa isn't counted as a peak. The peak is the highest calculated point, so its strain can be off by half a step, and its stress can be about 2% low. HSE06 is a single point at r²SCAN's peak, on 125 k-points. Its stress is the slope of its energy along that path, with r²SCAN's change to the finer mesh added, so it only estimates its own peak. The runs had no spin, and at the highest stress a start from parallel moments found no lower state. r²SCAN's path was tested near its highest stress, and further back if it was unstable there. The test took the phonons by finite displacements (Phonopy), at the 16 wavevectors of a supercell of 32 atoms with 32 k-points, and long waves in every direction from the elastic constants under that stress. It misses instabilities at other wavevectors, and any that has healed by that strain. Wavevectors are in the conventional cell's reciprocal vectors. A long wave's stiffness isn't given where a phonon at Γ is imaginary. Gaps are those on the k-mesh. There is no spin–orbit coupling, zero-point motion or temperature.", "known_errors": "Values of this sort haven't been checked against measurements. In a sample of cases, a finer k-mesh with less smearing moved most peaks by under 1%, but several metals' by up to 7%. Where a curve pauses, the mesh can also decide whether that pause counts as the first peak, and so change the value severalfold. Single points in a second code, our DFT code, on the same structures gave most peak stresses within 2%, and all over 1 GPa within 6%. Where PBEsol's peak was estimated in the same way as HSE06's, as a test, it missed that functional's own by 1% at the median, but by over 10% in a few cases.", "doubts": ["Some of these results are doubtful; see the notes after them."], "peak_stress_GPa": {"r2SCAN": 8.21, "PBEsol": 7.21, "RPBE": 7.08, "HSE06": 7.77}, "agreement": "The methods span 1.13 GPa, or 15% of their mean size.", "strain_at_the_peak_percent": {"r2SCAN": 14.0, "PBEsol": 16.0, "RPBE": 15.0}, "how_the_path_ends": {"r2SCAN": "The stress drops by a few per cent between the peak and a strain of 15.0%, and then begins to rise again.", "PBEsol": "The stress passes through a smooth peak.", "RPBE": "The stress drops by a few per cent between the peak and a strain of 16.0%, and then begins to rise again."}, "earlier_instability": "In r²SCAN the path becomes unstable at very roughly 2.9% strain and 2.47 GPa, which is 30% of its highest stress, by a long elastic wave that runs along about (0, 0.2, 1) in x, y and z and moves the atoms along (1, 0, 0). The tests place it only between 1.75 and 3.31 GPa. Beyond that the crystal would leave this path. It may fail there, or turn into a less symmetric form that carries more, which wasn't followed.", "peak_stress_over_modulus_under_this_load_r2SCAN": 0.09, "unstrained_crystal": {"space_group": "R3m (160)", "conventional_cell_to_which_the_indices_refer": {"r2SCAN": {"a_ang": 4.19, "c_ang": 11.051, "gamma": 120.0}, "PBEsol": {"a_ang": 4.164, "c_ang": 10.444, "gamma": 120.0}, "RPBE": {"a_ang": 4.261, "c_ang": 11.35, "gamma": 120.0}}, "modulus_under_this_load_from_the_elastic_constants_r2SCAN_GPa": 92, "the_same_from_a_parabola_through_the_path's_first_three_points_r2SCAN_GPa": 93, "structure_r2SCAN": {"cell_ang": [[2.095, 1.209, 3.684], [-2.095, 1.209, 3.684], [0.0, -2.419, 3.684]], "atoms_ang": ["Ge 0.000 0.000 2.564", "Te 0.000 0.000 8.487"]}}, "path_r2SCAN": {"columns": ["strain_percent", "stress_GPa", "energy_meV_per_atom", "volume_change_percent", "strain_along_z_percent", "the_Ge–Te_bond_that_stretches_most_ang", "gap_eV"], "rows": ["0.0 | 0.01 | 0.0 | 0.0 | 0.0 | 2.817 | 0.59", "0.8 | 0.74 | 1.1 | 0.7 | -0.9 | 2.829 | 0.65", "2.0 | 1.75 | 6.3 | 1.9 | -2.1 | 2.846 | 0.74", "4.0 | 3.31 | 24.2 | 4.0 | -3.8 | 2.876 | 0.77", "6.0 | 4.66 | 52.3 | 6.2 | -5.5 | 2.907 | 0.62", "8.0 | 5.83 | 89.2 | 8.4 | -7.0 | 2.937 | 0.48", "10.0 | 6.8 | 133.7 | 10.7 | -8.5 | 2.966 | 0.36", "12.0 | 7.59 | 184.5 | 12.8 | -10.1 | 2.996 | 0.23", "14.0 | 8.21 | 240.0 | 13.4 | -12.8 | 3.036 | 0.0", "15.0 | 7.97 | 265.6 | 6.7 | -19.4 | 3.139 | 0.0", "16.0 | 8.24 | 291.8 | 6.9 | -20.5 | 3.159 | 0.0"]}, "tests_of_stability_r2SCAN": {"columns": ["strain_percent", "lowest_phonon", "stiffness_of_the_softest_long_wave_GPa"], "rows": ["2.0 | 1.58 THz at q = (0, 0.25, -1) | 10.0", "4.0 | 1.42 THz at q = (0.5, 0, -1) | -11.8", "8.0 | 1.97i THz at q = (0.5, 0, -1) | –", "14.0 | 3.81i THz at Γ | –"]}, "path_PBEsol_strain_percent_and_stress_GPa": "0.0 0.0; 0.8 0.8; 2.0 1.89; 4.0 3.53; 6.0 4.91; 7.0 5.39; 7.5 5.41; 8.0 5.54; 10.0 5.98; 12.0 6.41; 14.0 6.93; 16.0 7.21; 18.0 7.17", "path_RPBE_strain_percent_and_stress_GPa": "0.0 0.0; 0.8 0.6; 2.0 1.44; 4.0 2.73; 6.0 3.86; 8.0 4.83; 10.0 5.65; 12.0 6.33; 14.0 6.88; 15.0 7.08; 16.0 6.91", "at_the_highest_stress_r2SCAN": {"space_group": "R3m (160)", "stresses_xx_yy_zz_yz_xz_xy_GPa_tension_positive": [8.21, 8.21, 0.01, 0.0, 0.0, 0.0], "bonds_in_the_cell_with_their_lengths_unstrained_and_here_ang": ["3 Ge–Te: 2.82 to 3.04", "3 Ge–Te: 3.30 to 3.37"], "structure": {"cell_ang": [[2.388, 1.379, 3.214], [-2.388, 1.379, 3.214], [0.0, -2.758, 3.214]], "atoms_ang": ["Ge 0.000 0.000 2.242", "Te 0.000 0.000 7.399"]}}, "gaps_there_on_HSE06's_mesh_eV": {"HSE06": 0.79, "r2SCAN": 0.56}, "notes_on_the_results": {"doubts": ["HSE06's estimate is rough, since on its coarser k-mesh the same estimate of r²SCAN's own stress is 16% off."]}, "run_times": ["r²SCAN relaxation of the crystal, in VASP (2 atoms): 570 s on 16 vCPUs (AMD EPYC).", "r²SCAN relaxations along the path, in VASP, 2 runs (2 atoms): 949 to 1,888 s each on 16 vCPUs (AMD EPYC).", "r²SCAN single point at the peak, and a trial of moments, in VASP (2 atoms): 290 s on 16 vCPUs (AMD EPYC).", "HSE06 single point at the peak, in VASP (2 atoms): 119 s on 32 vCPUs (AMD EPYC).", "r²SCAN single point at the peak, in VASP (2 atoms): 24 s on 16 vCPUs (AMD EPYC).", "r²SCAN phonons and stiffness of the unstrained crystal, in VASP (32 atoms): 3,924 s on 32 vCPUs (AMD EPYC).", "r²SCAN phonons and stiffness of the strained crystal, in VASP, 4 runs (32 atoms): 2,279 to 6,218 s each on 32 vCPUs (AMD EPYC, Intel Xeon).", "PBEsol relaxation of the crystal, in VASP (2 atoms): 159 s on 16 vCPUs (AMD EPYC).", "PBEsol relaxations along the path, in VASP (2 atoms): 1,175 s on 16 vCPUs (AMD EPYC).", "RPBE relaxation of the crystal, in VASP (2 atoms): 196 s on 16 vCPUs (AMD EPYC).", "RPBE relaxations along the path, in VASP (2 atoms): 1,383 s on 16 vCPUs (AMD EPYC)."]}